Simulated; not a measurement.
{"series": "Local modes of Mg_Al–H_i in α-Al₂O₃, by charge", "what_changes": "the charge", "about": "These values are gathered from the members' own records, and the series may have further members that aren't given here. A pair of members is compared in the methods that have both. The methods disagree on it if two put it in opposite orders, each by more than any stated margin, and it's otherwise too close to tell if one is within that margin. Signs are counted likewise. A percentage is null where the mean size is within the margin. Agreement between methods doesn't show that they're right.", "quantities": [{"quantity": "the harmonic wavenumber of the highest local vibrational mode of the defect's light atoms and their neighbours, in cm⁻¹", "methods_and_checks": ["Plane-wave PAW DFT in VASP, by finite displacements, in cells of 64 to 224 sites. Each method relaxes the defect itself, on one fixed lattice. A mode counts as local only outside the host's phonon bands, so a defect with none may still vibrate faster than one whose mode lies in a gap between them. Another method's value is for the mode that is highest in r²SCAN, though it may not be that method's own highest. It's r²SCAN's value times their ratio, which may be from a smaller cell or fewer k-points. A small v is a vacancy. For modes of H, r²SCAN passed a check against 43 measured lines, mostly stretches, in Si, Ge, III–V and II–VI compounds and oxides. Taking the anharmonic fundamental where one is given, it was 3.3% off on average and 12% at worst, and its changes between defects in one host were 15% off, with the right sign in all 61 that were over 3%. Ten of those stretches have only a harmonic value, which was 5% too high on average. With the same anharmonic shifts, HSE06 was about 4% off (mostly too high), PBEsol 6% (mostly too low) and RPBE 3%."], "members": [{"member": "0", "note": "In r²SCAN it lies 252% above the host's phonon bands. The light atom with the largest share is H (94%), which is nearest to O at 1.00 Å and Mg at 1.97 Å.", "r²SCAN": 3090.0, "HSE06": 3191.0, "PBEsol": 2779.0, "RPBE": 2973.0}, {"member": "+2", "note": "In r²SCAN it lies 257% above the host's phonon bands. The light atom with the largest share is H (94%), which is nearest to O at 1.00 Å.", "r²SCAN": 3133.0, "HSE06": 3231.0, "PBEsol": 2848.0, "RPBE": 3006.0}], "agreement": {"margin": 10.0, "all methods": {"on_each_member's_sign": {"agree": 2, "disagree": 0}, "on_each_pair's_order": {"agree": 1, "disagree": 0}}, "HSE06 against r²SCAN": {"on_each_member's_sign": {"agree": 2, "disagree": 0}, "on_each_pair's_order": {"agree": 1, "disagree": 0}, "mean_difference": 99.5, "mean_absolute_difference_as_percent_of_the_mean_size": 3.2, "mean_absolute_difference_in_changes_between_members_as_percent_of_their_mean_size": 7.0}, "PBEsol against r²SCAN": {"on_each_member's_sign": {"agree": 2, "disagree": 0}, "on_each_pair's_order": {"agree": 1, "disagree": 0}, "mean_difference": -298.0, "mean_absolute_difference_as_percent_of_the_mean_size": 9.6, "mean_absolute_difference_in_changes_between_members_as_percent_of_their_mean_size": 60.5}, "RPBE against r²SCAN": {"on_each_member's_sign": {"agree": 2, "disagree": 0}, "on_each_pair's_order": {"agree": 1, "disagree": 0}, "mean_difference": -122.0, "mean_absolute_difference_as_percent_of_the_mean_size": 3.9, "mean_absolute_difference_in_changes_between_members_as_percent_of_their_mean_size": 23.3}}}]}